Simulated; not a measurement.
{"formula": "CaNb2F12", "space_group": "C2", "property": "phonon spectrum", "method": {"name": "harmonic phonons by finite displacements in r²SCAN+rVV10", "program": "The DFT code for the forces and phonopy 4.13 for the interpolation, with our own scripts for the force constants and sums", "known_error": "In our tests of r²SCAN on insulators without moments, the highest optical frequency at Γ, without any longitudinal shift, was typically 1.3% from the measured one (91 crystals) and the entropy at 298 K 1.2% (62), with nine in ten within about 6 and 4%, but one soft polar mode was 30% too low."}, "notes": ["The force constants are from frozen waves at 6 distinct wavevectors, on a superlattice that is at least 10 Å across.", "The LO–TO splitting is from Born charges and ε∞ found by perturbation theory with r²SCAN.", "The optical frequencies at Γ are without the shift of the longitudinal modes.", "The sums over the modes are given whether or not the crystal survives to each temperature, and leave out anharmonicity and thermal expansion.", "An instability between the calculated wavevectors could be missed, as could a weak one to a uniform strain.", "The Debye temperature is that of a Debye spectrum with the same mean frequency, and can lie far from the usual one, which rests on the sound waves.", "Wavevectors q are in the reciprocal axes of the conventional cell. After ≡ comes the shortest equivalent one.", "The remaining notes are on the crystal's structure and ground state.", "The gap of a halide in r²SCAN+rVV10 is typically 25 to 35% too narrow, by our tests."], "caution": "Some of these results are doubtful; see the notes after them.", "structure": {"cell": {"a": 5.071, "b": 8.723, "c": 9.766, "beta": 100.72}, "sites": [["Ca", "2a", 0, 0, 0], ["Nb", "4c", 0.0998, 0.6659, 0.2802], ["F", "4c", 0.0938, 0.8156, 0.8551], ["F", "4c", 0.1008, 0.5186, 0.8548], ["F", "4c", 0.153, 0.1639, 0.8545], ["F", "4c", 0.1852, 0.6653, 0.6256], ["F", "4c", 0.2081, 0.0067, 0.6257], ["F", "4c", 0.2106, 0.3259, 0.6254]], "relaxed_in": "r²SCAN+rVV10", "starting_structure": "a guess, made by putting other elements into another crystal's structure, and relaxing or resizing it with learned potentials"}, "values": {"has_imaginary_modes": null, "highest_frequency_cm-1": 758, "optical_frequencies_at_gamma_cm-1": [56, 60, 84, 87, 93, 100, 101, 106, 131, 137, 147, 148, 153, 160, 181, 184, 196, 212, 218, 221, 235, 238, 253, 276, 291, 293, 298, 313, 313, 350, 469, 469, 476, 477, 560, 644, 669, 670, 684, 685, 720, 746], "highest_longitudinal_frequency_at_gamma_cm-1": 755, "frequencies_at_zone_boundary_cm-1": {"q = (0, 0, 1/2)": [19, 27, 47, 51, 52, 72, 84, 85, 101, 108, 112, 131, 141, 144, 149, 156, 161, 179, 186, 212, 214, 217, 234, 236, 245, 248, 281, 291, 292, 296, 312, 314, 358, 469, 469, 476, 477, 645, 654, 669, 670, 684, 685, 745, 746], "q = (1, 0, 0) ≡ (0, 1, 0)": [37, 51, 57, 60, 74, 74, 75, 87, 91, 105, 105, 112, 128, 145, 149, 160, 171, 176, 187, 203, 223, 229, 231, 236, 248, 260, 270, 277, 292, 297, 322, 332, 343, 478, 479, 487, 538, 548, 581, 679, 680, 710, 719, 724, 752], "q = (1/2, 1/2, 0)": [39, 53, 58, 64, 71, 73, 80, 84, 86, 99, 107, 116, 127, 150, 156, 161, 162, 168, 192, 203, 218, 230, 231, 238, 245, 260, 271, 280, 292, 296, 322, 332, 343, 476, 480, 485, 539, 552, 577, 687, 689, 712, 718, 721, 739], "q = (1/2, 1/2, 1/2)": [44, 52, 59, 62, 64, 76, 76, 82, 98, 102, 105, 108, 129, 150, 153, 161, 163, 171, 187, 201, 220, 226, 237, 242, 246, 261, 268, 278, 292, 296, 322, 332, 344, 476, 480, 485, 537, 565, 569, 686, 691, 714, 717, 724, 735], "q = (1, 0, 1/2) ≡ (0, 1, 1/2)": [48, 49, 59, 60, 68, 78, 79, 83, 93, 95, 108, 111, 129, 153, 155, 160, 162, 171, 192, 196, 221, 225, 238, 240, 244, 262, 268, 282, 291, 296, 322, 333, 343, 478, 479, 486, 534, 568, 570, 679, 680, 716, 720, 722, 745]}, "dispersion_cm-1": {"(ζ, 0, 0)": {"ζ = 0": [0, 0, 0, 56, 61, 85, 87, 93, 100, 101, 106, 131, 143, 147, 149, 154, 160, 183, 184, 196, 218, 221, 233, 238, 243, 253, 276, 293, 293, 298, 313, 326, 350, 469, 471, 476, 518, 563, 644, 670, 684, 685, 715, 746, 747], "ζ = 1/2*": [43, 51, 55, 64, 71, 73, 81, 88, 88, 103, 104, 108, 126, 148, 153, 165, 168, 177, 191, 198, 220, 225, 229, 234, 244, 262, 274, 281, 293, 302, 313, 331, 344, 472, 480, 487, 538, 552, 580, 693, 697, 709, 710, 722, 736], "ζ = 1": [37, 51, 57, 60, 74, 74, 75, 87, 91, 105, 105, 112, 128, 145, 149, 160, 171, 176, 187, 203, 223, 229, 231, 236, 248, 260, 270, 277, 292, 297, 322, 332, 343, 478, 479, 487, 538, 548, 581, 679, 680, 710, 719, 724, 752]}, "(0, ζ, 0)": {"ζ = 0": [0, 0, 0, 56, 61, 84, 87, 95, 100, 102, 106, 132, 137, 148, 153, 158, 160, 181, 185, 196, 212, 220, 235, 236, 248, 253, 276, 291, 295, 298, 313, 325, 350, 469, 473, 477, 520, 560, 644, 669, 670, 684, 720, 746, 755], "ζ = 1/2*": [24, 35, 45, 63, 66, 74, 82, 89, 91, 104, 115, 118, 138, 144, 150, 158, 168, 172, 185, 197, 219, 219, 233, 241, 247, 265, 267, 290, 295, 297, 313, 334, 342, 474, 478, 478, 527, 554, 618, 674, 674, 698, 719, 729, 757], "ζ = 1": [37, 51, 57, 60, 74, 74, 75, 87, 91, 105, 105, 112, 128, 145, 149, 160, 171, 176, 187, 203, 223, 229, 231, 236, 248, 260, 270, 277, 292, 297, 322, 332, 343, 478, 479, 487, 538, 548, 581, 679, 680, 710, 719, 724, 752]}, "(0, 0, ζ)": {"ζ = 0": [0, 0, 0, 56, 61, 84, 87, 93, 101, 101, 109, 131, 139, 147, 148, 158, 160, 181, 184, 212, 218, 221, 229, 236, 238, 253, 278, 291, 293, 298, 313, 313, 358, 469, 469, 476, 477, 644, 654, 669, 670, 684, 685, 745, 746], "ζ = 1/4*": [13, 18, 29, 52, 59, 81, 84, 89, 99, 107, 112, 128, 141, 144, 151, 156, 160, 182, 184, 214, 215, 216, 235, 236, 238, 252, 279, 292, 292, 297, 313, 314, 358, 469, 469, 476, 477, 644, 654, 669, 670, 684, 685, 745, 746], "ζ = 1/2": [19, 27, 47, 51, 52, 72, 84, 85, 101, 108, 112, 131, 141, 144, 149, 156, 161, 179, 186, 212, 214, 217, 234, 236, 245, 248, 281, 291, 292, 296, 312, 314, 358, 469, 469, 476, 477, 645, 654, 669, 670, 684, 685, 745, 746]}}, "density_of_states": {"bin_width_cm-1": 40, "percent_of_modes": [2, 12, 12, 8, 9, 9, 8, 8, 5, 0, 0, 5, 2, 3, 2, 1, 1, 8, 4]}, "mean_frequency_cm-1": 293, "mean_frequency_by_element_cm-1": {"Ca": 228, "Nb": 265, "F": 303}, "debye_temperature_of_the_mean_frequency_K": 562, "widest_gap_cm-1": 111, "branch_groups": [{"branches": 33, "range_cm-1": [0, 358], "kinetic_energy_percent": {"F": 78, "Nb": 13}}, {"branches": 6, "range_cm-1": [469, 654], "kinetic_energy_percent": {"F": 90}}, {"branches": 6, "range_cm-1": [669, 758], "kinetic_energy_percent": {"F": 83, "Nb": 17}}], "zero_point_energy_meV_per_atom": 54.5, "vibrational_free_energy_meV_per_atom": {"50 K": 54, "100 K": 51, "200 K": 36, "298 K": 12, "600 K": -98, "1000 K": -300}, "vibrational_entropy_J_per_K_mol_atoms": {"50 K": 3.4, "100 K": 9.2, "200 K": 19.1, "298 K": 26.7, "600 K": 42.2, "1000 K": 54.5}, "isochoric_heat_capacity_J_per_K_mol_atoms": {"50 K": 5.6, "100 K": 11.3, "200 K": 17.4, "298 K": 20.4, "600 K": 23.5, "1000 K": 24.4}, "isochoric_specific_heat_at_298_K_J_per_g_K": 0.674, "mean_on_site_force_constant_N_per_m": {"Ca": 151, "Nb": 714, "F": 155}, "rms_displacement_along_one_axis_at_298_K_Å": null, "rms_displacement_along_one_axis_at_0_K_Å": null, "rms_displacement_by_axis_at_298_K_Å": null}, "ground_state": {"method": "r²SCAN+rVV10", "program": "dft", "energy_above_hull_meV_per_atom": 6, "magnetic_order": "none"}, "notes_on_the_results": {"notes": ["No mode is imaginary at the wavevectors that were calculated. Between them the interpolation dips to 14i cm⁻¹ in a few modes, which is probably its own error. Calculated directly at q = (1/8, 1/8, 0), where it gave 12i, the lowest mode is 14 cm⁻¹.", "The zone's boundary is listed only where a wave doubles the cell. The softest mode there has 49% of its kinetic energy on F and 41% on Nb, and moves the atoms mostly along b.", "The displacements are unsettled and may be far off, and the sums at 50 to 200 K are less sure than the rest, since they rest on the longest waves, which the interpolation makes too soft.", "A mode at Γ or on the zone's boundary is too soft, beside the calculation's noise, to be sure of its frequency or that it's real.", "The dispersion's lines are in the reciprocal axes of the conventional cell, and run from Γ up to the wave that doubles the primitive cell. A point with * is interpolated, which is least sure for the lowest branches, and can make a real mode imaginary. At ζ = 0 the longitudinal modes have their shift for that direction. Here the interpolation may well make the lowest modes too soft.", "The remaining notes are on the crystal's structure and ground state.", "The crystal's relaxation began in space group P1 with 15 atoms in the primitive cell, and ended within 0.03 Å of the higher symmetry of space group C2."]}, "run_times": {"this_property": ["r²SCAN+rVV10 single point, 47 runs (15 atoms, 64 k-points): 13 to 21 s each on 4 vCPUs (AMD EPYC), summing to 13 min.", "r²SCAN+rVV10 single point, 209 runs: from 6 s (30 atoms, 32 k-points) to 78 s (120 atoms, 12 k-points) on 16 vCPUs (AMD EPYC), summing to 75 min.", "r²SCAN DFPT permittivity and Born charges with their ground state (15 atoms, 60 k-points, further k-points of its own for the field's response): 15 s on 16 vCPUs (AMD EPYC).", "phonopy, phonon spectrum and thermal properties from given force constants (15 atoms): 6 s on 4 vCPUs (AMD EPYC).", "phonopy, phonon density of states from given force constants (15 atoms): 3 s on 4 vCPUs (AMD EPYC).", "phonopy, phonon dispersion from given force constants (15 atoms): 2 s on 4 vCPUs (AMD EPYC).", "Together these used 21 vCPU-hours."]}}